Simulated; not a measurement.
{"series": "Ordered monolayers: R = dodecyl; Si–H* + R–C≡CH → Si–CH=CHR*", "what_changes": "the face", "about": "These values are gathered from the members' own records, and the series may have further members that aren't given here. A pair of members is compared in the methods that have both. The methods disagree on it if two put it in opposite orders, each by more than any stated margin, and it's otherwise too close to tell if one is within that margin. Signs are counted likewise. A percentage is null where the mean size is within the margin. Agreement between methods doesn't show that they're right.", "quantities": [{"quantity": "the energy of the equation, per molecule, in eV", "methods_and_checks": ["Plane-wave PAW DFT in VASP 6.6.1, at 0 K with no vibrations. rev-vdW-DF2 relaxed the structures, and r²SCAN+rVV10, optB88-vdW and BEEF-vdW are single points on those. Each member's value is that of its density nearest to close packing, of up to three, leaving out any so crowded that a sparser layer is over 0.1 eV lower per molecule and lower even per area, and if possible any with an unbound molecule. Its note gives that density, which also moves its values. These calculations missed our marks against measured monolayers, as their changes of work function are off by 69 to 87%, mostly too negative, and their energies are unchecked. A second, harder search of 55 random layers found a packing over 0.1 eV lower for 3 of them, by up to 0.3 eV (16%). It moved their changes of work function, which depend strongly on the packing, by about 0.14 eV (12%) on average, and by up to 1.6 eV."], "members": [{"member": "Si(100)-(2×1), with one H on each dimer atom", "note": "At 3.38 molecules per nm².", "rev-vdW-DF2": -2.96, "r²SCAN+rVV10": -3.06, "optB88-vdW": -3.37, "BEEF-vdW": -2.44}, {"member": "Si(110), with one H on each top Si atom", "note": "At 4.79 molecules per nm².", "rev-vdW-DF2": -2.92, "r²SCAN+rVV10": -3.02, "optB88-vdW": -3.34, "BEEF-vdW": -2.49}, {"member": "Si(111), with one H on each top Si atom", "note": "At 3.91 molecules per nm².", "rev-vdW-DF2": -2.99, "r²SCAN+rVV10": -3.07, "optB88-vdW": -3.39, "BEEF-vdW": -2.68}], "agreement": {"margin": 0.1, "all methods": {"on_each_member's_sign": {"agree": 3, "disagree": 0}, "on_each_pair's_order": {"agree": 0, "disagree": 0, "too_close_to_tell": 3}}, "r²SCAN+rVV10 against rev-vdW-DF2": {"on_each_member's_sign": {"agree": 3, "disagree": 0}, "on_each_pair's_order": {"agree": 0, "disagree": 0, "too_close_to_tell": 3}, "mean_difference": -0.0933, "mean_absolute_difference_as_percent_of_the_mean_size": 3.2, "mean_absolute_difference_in_changes_between_members_as_percent_of_their_mean_size": null}, "optB88-vdW against rev-vdW-DF2": {"on_each_member's_sign": {"agree": 3, "disagree": 0}, "on_each_pair's_order": {"agree": 0, "disagree": 0, "too_close_to_tell": 3}, "mean_difference": -0.41, "mean_absolute_difference_as_percent_of_the_mean_size": 13.9, "mean_absolute_difference_in_changes_between_members_as_percent_of_their_mean_size": null}, "BEEF-vdW against rev-vdW-DF2": {"on_each_member's_sign": {"agree": 3, "disagree": 0}, "on_each_pair's_order": {"agree": 0, "disagree": 0, "too_close_to_tell": 3}, "mean_difference": 0.42, "mean_absolute_difference_as_percent_of_the_mean_size": 14.2, "mean_absolute_difference_in_changes_between_members_as_percent_of_their_mean_size": null}}}, {"quantity": "the change of work function, in eV", "methods_and_checks": ["Plane-wave PAW DFT in VASP 6.6.1, at 0 K with no vibrations. rev-vdW-DF2 relaxed the structures, and r²SCAN+rVV10, optB88-vdW and BEEF-vdW are single points on those. Each member's value is that of its density nearest to close packing, of up to three, leaving out any so crowded that a sparser layer is over 0.1 eV lower per molecule and lower even per area, and if possible any with an unbound molecule. Its note gives that density, which also moves its values. These calculations missed our marks against measured monolayers, as their changes of work function are off by 69 to 87%, mostly too negative, and their energies are unchecked. A second, harder search of 55 random layers found a packing over 0.1 eV lower for 3 of them, by up to 0.3 eV (16%). It moved their changes of work function, which depend strongly on the packing, by about 0.14 eV (12%) on average, and by up to 1.6 eV."], "members": [{"member": "Si(100)-(2×1), with one H on each dimer atom", "note": "At 3.38 molecules per nm².", "rev-vdW-DF2": -0.86, "r²SCAN+rVV10": -0.87, "optB88-vdW": -0.85, "BEEF-vdW": -0.86}, {"member": "Si(110), with one H on each top Si atom", "note": "At 4.79 molecules per nm².", "rev-vdW-DF2": -1.05, "r²SCAN+rVV10": -1.09, "optB88-vdW": -1.04, "BEEF-vdW": -1.04}, {"member": "Si(111), with one H on each top Si atom", "note": "At 3.91 molecules per nm².", "rev-vdW-DF2": -0.98, "r²SCAN+rVV10": -0.99, "optB88-vdW": -0.97, "BEEF-vdW": -0.97}], "agreement": {"margin": 0.3, "all methods": {"on_each_member's_sign": {"agree": 3, "disagree": 0}, "on_each_pair's_order": {"agree": 0, "disagree": 0, "too_close_to_tell": 3}}, "r²SCAN+rVV10 against rev-vdW-DF2": {"on_each_member's_sign": {"agree": 3, "disagree": 0}, "on_each_pair's_order": {"agree": 0, "disagree": 0, "too_close_to_tell": 3}, "mean_difference": -0.02, "mean_absolute_difference_as_percent_of_the_mean_size": 2.1, "mean_absolute_difference_in_changes_between_members_as_percent_of_their_mean_size": null}, "optB88-vdW against rev-vdW-DF2": {"on_each_member's_sign": {"agree": 3, "disagree": 0}, "on_each_pair's_order": {"agree": 0, "disagree": 0, "too_close_to_tell": 3}, "mean_difference": 0.01, "mean_absolute_difference_as_percent_of_the_mean_size": 1.0, "mean_absolute_difference_in_changes_between_members_as_percent_of_their_mean_size": null}, "BEEF-vdW against rev-vdW-DF2": {"on_each_member's_sign": {"agree": 3, "disagree": 0}, "on_each_pair's_order": {"agree": 0, "disagree": 0, "too_close_to_tell": 3}, "mean_difference": 0.00667, "mean_absolute_difference_as_percent_of_the_mean_size": 0.7, "mean_absolute_difference_in_changes_between_members_as_percent_of_their_mean_size": null}}}]}